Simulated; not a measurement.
{"formula": "Ag2Nb4O7(SeO3)4", "space_group": "P-1", "property": "Bader charges", "method": {"name": "r²SCAN, with Bader's analysis of the density", "program": "our DFT code", "known_error": "In our tests on over 100 crystals, our DFT code's and VASP's mean charges of an element differed by 0.01 e in the median, and by about 0.3 e at most, in perchlorates, where our DFT code's match a calculation with all the electrons."}, "notes": ["Sites are numbered by element in the order of the structure's list, and are given only where an element's atoms differ by 0.05 e or more.", "A Bader charge is not an oxidation state: in a salt it's usually smaller, and in an alloy it also counts how the atoms share the space.", "Our own script averages the atoms' charges, and gives any maximum of the density on a bond between two like atoms of a non-metal or metalloid to those atoms.", "The remaining notes are on the crystal's structure and ground state.", "r²SCAN puts Cu's and Ag's filled d levels too high, so such a compound's gap is typically 0.8 to 1.5 eV too narrow, and can close."], "structure": {"cell": {"a": 3.951, "b": 10.208, "c": 10.978, "alpha": 73.55, "beta": 89.85, "gamma": 81.72}, "sites": [["Ag", "2i", 0.3037, 0.5556, 0.365], ["Nb", "2i", 0.0703, 0.9461, 0.1812], ["Nb", "2i", 0.1685, 0.686, 0.7978], ["Se", "2i", 0.1552, 0.3238, 0.9154], ["Se", "2i", 0.2059, 0.2121, 0.5115], ["O", "1a", 0, 0, 0], ["O", "2i", 0.0431, 0.8713, 0.8035], ["O", "2i", 0.0668, 0.8566, 0.3749], ["O", "2i", 0.1046, 0.7351, 0.1748], ["O", "2i", 0.1104, 0.7306, 0.611], ["O", "2i", 0.1487, 0.6212, 0.9903], ["O", "2i", 0.1942, 0.4753, 0.8047], ["O", "2i", 0.2386, 0.3626, 0.5392], ["O", "2i", 0.3729, 0.3238, 0.2034], ["O", "2i", 0.4672, 0.0738, 0.8079]], "relaxed_in": "r²SCAN", "starting_structure": "a guess, made by putting other elements into another crystal's structure, and relaxing or resizing it with learned potentials"}, "values": {"mean_charges_e": {"Ag": 0.75, "Nb": 2.9, "Se": 2.14, "O": -1.14}, "charges_of_unlike_sites_e": {"O1": -1.16, "O2": -1.15, "O3": -1.16, "O4": -1.15, "O5": -1.15, "O6": -1.14, "O7": -1.16, "O8": -1.1, "O9": -1.12, "O10": -1.13}, "mean_basin_volumes_Å3": {"Ag": 19.0, "Nb": 9.2, "Se": 15.8, "O": 14.5}}, "ground_state": {"method": "r²SCAN", "program": "our DFT code", "energy_above_hull_meV_per_atom": 0, "magnetic_order": "none"}, "run_times": {"this_property": ["Our DFT code, r²SCAN single point with Bader charges (29 atoms, 120 k-points): 29 s on 16 vCPUs (AMD EPYC)."]}}